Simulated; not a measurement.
{"series": "Adsorption of OHx on fluorinated α-Al₂O₃(1-102), with 8.2 terminal F and 8.2 bridging F per nm²", "what_changes": "the number of H", "about": "These values are gathered from the members' own records, and the series may have further members that aren't given here. A pair of members is compared in the methods that have both. The methods disagree on it if two put it in opposite orders, each by more than any stated margin, and it's otherwise too close to tell if one is within that margin. Signs are counted likewise. A percentage is null where the mean size is within the margin. Agreement between methods doesn't show that they're right.", "quantities": [{"quantity": "adsorption energy, in eV", "methods_and_checks": ["Plane-wave PAW DFT, with one adsorbate in a periodic slab's cell. A learned potential proposed the poses, r²SCAN+rVV10 relaxed the best, and the other functionals took its lowest structure, which they relaxed again on metals and left as it was elsewhere, so another form may be lower in them. Each value is for the lowest structure found in which the adsorbate stays whole, counted from the clean slab and the free adsorbate, and is negative for binding. A member that reacted in every start, or in effect in its lowest structure, is missing. Reactions weren't searched for and no barrier was calculated, so a member with no remark on a lower product may be only metastable too. Members can also differ in their cell, as each one's coverage shows, and unlike surfaces in their slab's thickness and in how fully they're ended."], "members": [{"member": "O", "note": "0.8 per nm²; O bonded to the surface's Al at 1.75 Å, with 3 Al–O and 3 Al–F bonds of the slab opened, reaching below the outermost atoms; counted from a metastable form of the clean slab; its class is unchecked against measurements; its own record has a doubt", "r²SCAN+rVV10": -0.71, "rev-vdW-DF2": -1.14, "RPBE-D3": -0.93, "HSE06-D3": 0.01}, {"member": "OH", "note": "0.8 per nm²; O bonded to the surface's Al at 1.83 Å, with 4 Al–O and 2 Al–F bonds of the slab opened; counted from a metastable form of the clean slab; its class is unchecked against measurements; its own record has a doubt", "r²SCAN+rVV10": -1.68, "rev-vdW-DF2": -1.84, "RPBE-D3": -1.56, "HSE06-D3": -1.18}, {"member": "H2O", "note": "0.8 per nm²; O bonded to the surface's Al at 1.85 Å, hydrogen-bonded, with 2 Al–O and 1 Al–F bonds of the slab opened; counted from a metastable form of the clean slab; its class is unchecked against measurements", "r²SCAN+rVV10": -1.96, "rev-vdW-DF2": -1.75, "RPBE-D3": -1.59, "HSE06-D3": -1.82, "ωB97M-V": -1.9}], "agreement": {"margin": 0.05, "all methods": {"on_each_member's_sign": {"agree": 2, "disagree": 0, "too_close_to_tell": 1}, "on_each_pair's_order": {"agree": 2, "disagree": 1}}, "rev-vdW-DF2 against r²SCAN+rVV10": {"on_each_member's_sign": {"agree": 3, "disagree": 0}, "on_each_pair's_order": {"agree": 2, "disagree": 1}, "mean_difference": -0.127, "mean_absolute_difference_as_percent_of_the_mean_size": 18.4, "mean_absolute_difference_in_changes_between_members_as_percent_of_their_mean_size": 51.2}, "RPBE-D3 against r²SCAN+rVV10": {"on_each_member's_sign": {"agree": 3, "disagree": 0}, "on_each_pair's_order": {"agree": 2, "disagree": 0, "too_close_to_tell": 1}, "mean_difference": 0.09, "mean_absolute_difference_as_percent_of_the_mean_size": 16.3, "mean_absolute_difference_in_changes_between_members_as_percent_of_their_mean_size": 47.2}, "HSE06-D3 against r²SCAN+rVV10": {"on_each_member's_sign": {"agree": 2, "disagree": 0, "too_close_to_tell": 1}, "on_each_pair's_order": {"agree": 3, "disagree": 0}, "mean_difference": 0.453, "mean_absolute_difference_as_percent_of_the_mean_size": 31.3, "mean_absolute_difference_in_changes_between_members_as_percent_of_their_mean_size": 46.4}}}]}